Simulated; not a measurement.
{"series": "Adsorption of the C2 hydrocarbons on bare monoclinic ZrO₂(-111)", "what_changes": "the order of the C–C bond", "about": "These values are gathered from the members' own records, and the series may have further members that aren't given here. A pair of members is compared in the methods that have both. The methods disagree on it if two put it in opposite orders, each by more than any stated margin, and it's otherwise too close to tell if one is within that margin. Signs are counted likewise. A percentage is null where the mean size is within the margin. Agreement between methods doesn't show that they're right.", "quantities": [{"quantity": "adsorption energy, in eV", "methods_and_checks": ["Plane-wave PAW DFT, with one adsorbate in a periodic slab's cell. A learned potential proposed the poses, r²SCAN+rVV10 relaxed the best, and the other functionals took its lowest structure, which they relaxed again on metals and left as it was elsewhere, so another form may be lower in them. Each value is for the lowest structure found in which the adsorbate stays whole, counted from the clean slab and the free adsorbate, and is negative for binding. A member that reacted in every start, or in effect in its lowest structure, is missing. Reactions weren't searched for and no barrier was calculated, so a member with no remark on a lower product may be only metastable too. Members can also differ in their cell, as each one's coverage shows, and unlike surfaces in their slab's thickness and in how fully they're ended."], "members": [{"member": "C2H6", "note": "0.8 per nm²; H partly bonded to the surface's Zr at 2.66 Å", "r²SCAN+rVV10": -0.41, "rev-vdW-DF2": -0.32, "RPBE-D3": -0.35, "HSE06-D3": -0.45, "ωB97M-V": -0.44}, {"member": "C2H4", "note": "0.8 per nm²; C partly bonded to the surface's Zr at 2.94 Å", "r²SCAN+rVV10": -0.62, "rev-vdW-DF2": -0.51, "RPBE-D3": -0.51, "HSE06-D3": -0.66, "ωB97M-V": -0.65}, {"member": "C2H2", "note": "0.8 per nm²; C bonded to the surface's Zr at 2.30 Å", "r²SCAN+rVV10": -1.1, "rev-vdW-DF2": -0.92, "RPBE-D3": -0.73, "HSE06-D3": -1.26, "ωB97M-V": -1.06}], "agreement": {"margin": 0.05, "all methods": {"on_each_member's_sign": {"agree": 3, "disagree": 0}, "on_each_pair's_order": {"agree": 3, "disagree": 0}}, "rev-vdW-DF2 against r²SCAN+rVV10": {"on_each_member's_sign": {"agree": 3, "disagree": 0}, "on_each_pair's_order": {"agree": 3, "disagree": 0}, "mean_difference": 0.127, "mean_absolute_difference_as_percent_of_the_mean_size": 17.8, "mean_absolute_difference_in_changes_between_members_as_percent_of_their_mean_size": 13.0}, "RPBE-D3 against r²SCAN+rVV10": {"on_each_member's_sign": {"agree": 3, "disagree": 0}, "on_each_pair's_order": {"agree": 3, "disagree": 0}, "mean_difference": 0.18, "mean_absolute_difference_as_percent_of_the_mean_size": 25.4, "mean_absolute_difference_in_changes_between_members_as_percent_of_their_mean_size": 44.9}, "HSE06-D3 against r²SCAN+rVV10": {"on_each_member's_sign": {"agree": 3, "disagree": 0}, "on_each_pair's_order": {"agree": 3, "disagree": 0}, "mean_difference": -0.08, "mean_absolute_difference_as_percent_of_the_mean_size": 11.3, "mean_absolute_difference_in_changes_between_members_as_percent_of_their_mean_size": 17.4}, "ωB97M-V against r²SCAN+rVV10": {"on_each_member's_sign": {"agree": 3, "disagree": 0}, "on_each_pair's_order": {"agree": 3, "disagree": 0}, "mean_difference": -0.00667, "mean_absolute_difference_as_percent_of_the_mean_size": 4.7, "mean_absolute_difference_in_changes_between_members_as_percent_of_their_mean_size": 10.1}}}]}